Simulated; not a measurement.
{"subject": "Diffusion of Cu in place of Ni, with one Ni vacancy, along the (011) twin boundary of NiSi (MnP type)", "series": ["Vacancies, alone or with a guest, diffusing along the (011) twin boundary of NiSi (MnP type), in which the moving element changes", "Diffusion of Cu in place of Ni, with one Ni vacancy, along grain boundaries of NiSi (MnP type), in which the boundary changes"], "method": "Plane-wave PAW r²SCAN, at a cutoff of 480 eV, with no spin–orbit coupling, zero-point energy, tunnelling or entropy. The periodic cell has 160 sites and one defect, 8.3 Å from its images. Its size is fixed, as are the atoms at its second boundary, 14.4 Å away. The perfect crystal's cell has 96 sites, and meshes that are about as dense. A learned potential proposed the defect's forms and the hops between them, some of several atoms at once, within about 4.5 Å of the boundary. An optimiser of ours then relaxed on r²SCAN's forces the forms that might be lowest, and the forms and saddles of the lowest routes, aiming at 0.03 eV/Å, on 6 k-points and with a Gaussian smearing of 0.25 eV. Those runs had no spin. It passed by those of the host's hops that the potential, corrected by the case's DFT results, put about 0.3 eV or more under their route's top. Hops in which atoms pass from site to site in a ring round the cell, or that take an antisite about half its width from the rest of the defect, were left out. Each relaxed hop was traced from end to end, in steps that move no atom by more than about 1 Å, so a short one may have no points but its ends and its top. No frequencies were calculated. Each energy is a single point on 31 k-points, with a search for lower electronic states, extrapolated from a smearing of 0.15 eV. There the program solves a few k-points and interpolates to the rest, and the search's trials take a coarser mesh. The other methods are such single points on r²SCAN's deciding structures, on 31 k-points, scaled to their own volume of NiSi: PBEsol (360 eV, lengths × 0.9978) and RPBE (360 eV, lengths × 1.0162). Lengths, charges and moments are r²SCAN's. A route is a chain of hops that carries Cu on without end, at least partly along the named direction, and its migration barrier is its highest point over that defect's lowest form. A guest and its vacancy or extra atom travel together, within about half the cell's width, so routes on which they part are left out. Of the host's atoms only Ni was sent from site to site, so forms and routes with antisites weren't sought, though any that turned up count. They could raise or lower the barrier. Each migration barrier counts from the lowest state in its own cell, so where the boundary binds the mover it can have a higher one than the crystal and still carry more.", "known_errors": "In random cases without a gap, a second search, twice as hard and on another potential, changed the easiest direction's value by 0.03 eV on average (2% of the mean value), and by over 0.1 eV in 4 of 32, and the other direction's by 0.02 eV on average (1% of the mean value), and by over 0.1 eV in 3 of 32. In tests, mostly of metals' grain boundaries, a new search in a cell of about twice the area changed the easiest direction's value by 0.15 eV on average (8% of the mean value), and by over 0.1 eV in 7 of 12, and the other direction's by 0.13 eV on average (6% of the mean value), and by over 0.1 eV in 3 of 11. One ordered boundary or interface at 0 K isn't a real one, which is more disordered and has many routes. ", "lab_check": "Too few measurements could be compared to pass or fail our migration barriers in conducting compounds. The mean error of r²SCAN was 1.56 eV for 3 loosely measured activation energies of guests in films of TiN (205% of their size, with all of ours too high). Such measurements disagree widely, and a film may have open gaps between its grains.", "clean_boundary": {"method": "r²SCAN", "crystal": "MnP type", "disorientation_deg": 62.13, "energy_J_m2": 0.279, "excess_volume_A": 0.04, "work_of_separation_J_m2": 3.16, "roomiest_hole_radius_A": 1.95, "roomiest_hole_radius_in_the_bulk_A": 1.93, "repeat_in_coincidence_cells": 1, "found_by": "A search of 854 trials on interatomic potentials, ranked by the learned PET-MAD, varied the grains' slide, the boundary's number of atoms and its repeat, at the crystal's composition. r²SCAN relaxed the lowest candidates, and this is the lowest of those that ended soundly, or the simplest that ties with it."}, "in_the_perfect_crystal": [{"defect": "Cu in place of Ni, with one Ni vacancy", "searched": {"PET-MAD": {"starts": 44, "forms": 33, "paths": 116}, "r²SCAN": {"forms": 13, "paths": 3, "further_tops_looked_at": 11}}, "forms": [{"form": "A", "Cu": {"neighbours_A": {"Si": [2.31, 2.38, 2.42, 2.43, 2.43, 2.48], "Ni": [2.61, 2.64, 2.66, 2.69]}, "next_atom_beyond_those_A": 3.27, "Voronoi_volume_A3": 12.2, "from_the_nearest_Ni_site_A": 0.03, "Bader_charge_e": -0.19}, "emptiest_Ni_site_before_it_was_emptied": {"neighbours_A": {"Si": [2.26, 2.31, 2.31, 2.36, 2.39, 2.39], "Ni": [2.64, 2.64, 2.69, 2.69]}, "next_atom_beyond_those_A": 3.34, "Voronoi_volume_A3": 11.5}, "nearest_atom_to_that_site_now_A": 2.1, "Cu_to_that_A": 3.85, "over_the_lowest_form_eV": {"r²SCAN": 0.0}}, {"form": "B", "Cu": {"neighbours_A": {"Si": [2.32, 2.38, 2.41, 2.43, 2.47, 2.48], "Ni": [2.62, 2.63, 2.65, 2.72]}, "next_atom_beyond_those_A": 3.22, "Voronoi_volume_A3": 12.3, "from_the_nearest_Ni_site_A": 0.07, "Bader_charge_e": -0.21}, "emptiest_Ni_site_before_it_was_emptied": {"neighbours_A": {"Si": [2.26, 2.31, 2.31, 2.36, 2.39, 2.39], "Ni": [2.64, 2.64, 2.69, 2.69]}, "next_atom_beyond_those_A": 3.34, "Voronoi_volume_A3": 11.5}, "nearest_atom_to_that_site_now_A": 1.99, "Cu_to_that_A": 4.15, "over_the_lowest_form_eV": {"r²SCAN": 0.02}}, {"form": "C", "Cu": {"neighbours_A": {"Si": [2.31, 2.38, 2.38, 2.43, 2.44, 2.51], "Ni": [2.6, 2.65, 2.66, 2.67]}, "next_atom_beyond_those_A": 3.32, "Voronoi_volume_A3": 12.1, "from_the_nearest_Ni_site_A": 0.05, "Bader_charge_e": -0.23}, "emptiest_Ni_site_before_it_was_emptied": {"neighbours_A": {"Si": [2.26, 2.31, 2.31, 2.36, 2.39, 2.39], "Ni": [2.64, 2.64, 2.69, 2.69]}, "next_atom_beyond_those_A": 3.34, "Voronoi_volume_A3": 11.5}, "nearest_atom_to_that_site_now_A": 2.1, "Cu_to_that_A": 4.25, "over_the_lowest_form_eV": {"r²SCAN": 0.04}}, {"form": "D", "Cu": {"neighbours_A": {"Si": [2.32, 2.37, 2.39, 2.39, 2.44, 2.47], "Ni": [2.62, 2.63, 2.63, 2.72]}, "next_atom_beyond_those_A": 3.46, "Voronoi_volume_A3": 12.0, "from_the_nearest_Ni_site_A": 0.07, "Bader_charge_e": -0.28}, "emptiest_Ni_site_before_it_was_emptied": {"neighbours_A": {"Si": [2.26, 2.31, 2.31, 2.36, 2.39, 2.39], "Ni": [2.64, 2.64, 2.69, 2.69]}, "next_atom_beyond_those_A": 3.34, "Voronoi_volume_A3": 11.5}, "nearest_atom_to_that_site_now_A": 2.09, "Cu_to_that_A": 3.28, "over_the_lowest_form_eV": {"r²SCAN": 0.13}}], "main_hops": [{"hop": 1, "between_forms": ["D", "D"], "atoms_that_move_A": [["Cu", 3.21]], "Cu_at_the_top": {"neighbours_A": {"Si": [2.11, 2.22, 2.36, 2.5, 2.51], "Ni": [2.27, 2.43, 2.58]}, "next_atom_beyond_those_A": 2.95, "Voronoi_volume_A3": 12.2, "Bader_charge_e": -0.42}, "top_over_its_two_ends_eV": {"r²SCAN": [2.37, 2.37]}, "top_over_the_lowest_form_eV": {"r²SCAN": 2.49}}], "lowest_route_in_any_direction": {"hops_in_a_repeat": 8, "repeat_A": 3.34, "highest_hop": 1, "migration_barrier_eV": {"r²SCAN": 2.49, "PBEsol": 2.52, "RPBE": 2.3}}}], "at_the_boundary": [{"defect": "Cu in place of Ni, with one Ni vacancy", "searched": {"PET-MAD": {"starts": 83, "forms": 179, "paths": 565}, "r²SCAN": {"forms": 15, "paths": 11, "further_tops_looked_at": 16}}, "forms": [{"form": "A", "Cu": {"height_A": 0.02, "neighbours_A": {"Si": [2.37, 2.37, 2.38, 2.4, 2.61, 2.74], "Ni": [2.57, 2.61, 2.63, 2.87, 2.91]}, "next_atom_beyond_those_A": 3.44, "Voronoi_volume_A3": 12.8, "from_the_nearest_Ni_site_A": 0.04, "Bader_charge_e": -0.1}, "emptiest_Ni_site_before_it_was_emptied": {"height_A": 2.69, "neighbours_A": {"Si": [2.22, 2.3, 2.33, 2.36, 2.38, 2.38], "Ni": [2.62, 2.66, 2.73]}, "next_atom_beyond_those_A": 2.91, "Voronoi_volume_A3": 11.6}, "nearest_atom_to_that_site_now_A": 2.01, "Cu_to_that_A": 4.32, "over_the_lowest_form_eV": {"r²SCAN": 0.0}}, {"form": "B", "Cu": {"height_A": 0.0, "neighbours_A": {"Si": [2.38, 2.38, 2.41, 2.41, 2.6, 2.6], "Ni": [2.6, 2.62, 2.63, 2.9, 2.9]}, "next_atom_beyond_those_A": 3.38, "Voronoi_volume_A3": 12.8, "from_the_nearest_Ni_site_A": 0.02, "Bader_charge_e": -0.07}, "emptiest_Ni_site_before_it_was_emptied": {"height_A": 0.0, "neighbours_A": {"Si": [2.24, 2.24, 2.31, 2.31, 2.36, 2.36], "Ni": [2.6, 2.64, 2.64]}, "next_atom_beyond_those_A": 3.07, "Voronoi_volume_A3": 11.2}, "nearest_atom_to_that_site_now_A": 2.04, "Cu_to_that_A": 3.88, "over_the_lowest_form_eV": {"r²SCAN": 0.02}}, {"form": "C", "Cu": {"height_A": 0.03, "neighbours_A": {"Si": [2.37, 2.39, 2.39, 2.4, 2.6, 2.61], "Ni": [2.57, 2.62, 2.62, 2.84, 2.92]}, "next_atom_beyond_those_A": 3.42, "Voronoi_volume_A3": 12.6, "from_the_nearest_Ni_site_A": 0.05, "Bader_charge_e": -0.12}, "emptiest_Ni_site_before_it_was_emptied": {"height_A": 2.69, "neighbours_A": {"Si": [2.22, 2.3, 2.33, 2.36, 2.38, 2.38], "Ni": [2.62, 2.66, 2.73]}, "next_atom_beyond_those_A": 2.91, "Voronoi_volume_A3": 11.6}, "nearest_atom_to_that_site_now_A": 2.01, "Cu_to_that_A": 4.24, "over_the_lowest_form_eV": {"r²SCAN": 0.06}}, {"form": "D", "Cu": {"height_A": 0.04, "neighbours_A": {"Si": [2.37, 2.38, 2.45, 2.47, 2.56, 2.61], "Ni": [2.61, 2.62, 2.63, 2.87, 2.95]}, "next_atom_beyond_those_A": 3.38, "Voronoi_volume_A3": 12.9, "from_the_nearest_Ni_site_A": 0.04, "Bader_charge_e": -0.11}, "emptiest_Ni_site_before_it_was_emptied": {"height_A": 0.0, "neighbours_A": {"Si": [2.32, 2.32, 2.34, 2.34, 2.52, 2.52], "Ni": [2.6, 2.64, 2.64, 2.91, 2.91]}, "next_atom_beyond_those_A": 3.45, "Voronoi_volume_A3": 12.0}, "nearest_atom_to_that_site_now_A": 2.15, "Cu_to_that_A": 4.12, "over_the_lowest_form_eV": {"r²SCAN": 0.17}}, {"form": "E", "Cu": {"height_A": 0.01, "neighbours_A": {"Si": [2.35, 2.36, 2.37, 2.39, 2.52, 2.6], "Ni": [2.57, 2.6, 2.88, 2.9]}, "next_atom_beyond_those_A": 3.39, "Voronoi_volume_A3": 12.6, "from_the_nearest_Ni_site_A": 0.02, "Bader_charge_e": -0.25}, "emptiest_Ni_site_before_it_was_emptied": {"height_A": 0.0, "neighbours_A": {"Si": [2.24, 2.24, 2.31, 2.31, 2.36, 2.36], "Ni": [2.6, 2.64, 2.64]}, "next_atom_beyond_those_A": 3.07, "Voronoi_volume_A3": 11.2}, "nearest_atom_to_that_site_now_A": 2.02, "Cu_to_that_A": 2.65, "over_the_lowest_form_eV": {"r²SCAN": 0.2}}, {"form": "F", "Cu": {"height_A": 0.15, "neighbours_A": {"Si": [2.35, 2.41, 2.46, 2.47, 2.51, 2.82], "Ni": [2.45, 2.58, 2.58, 2.79]}, "next_atom_beyond_those_A": 3.12, "Voronoi_volume_A3": 12.9, "from_the_nearest_Ni_site_A": 0.18, "Bader_charge_e": -0.08}, "emptiest_Ni_site_before_it_was_emptied": {"height_A": 3.07, "neighbours_A": {"Si": [2.26, 2.29, 2.33, 2.34, 2.38, 2.38], "Ni": [2.62, 2.66, 2.7, 2.73]}, "next_atom_beyond_those_A": 3.32, "Voronoi_volume_A3": 11.5}, "nearest_atom_to_that_site_now_A": 1.9, "Cu_to_that_A": 3.55, "host_atoms_well_off_their_sites": 1, "over_the_lowest_form_eV": {"r²SCAN": 1.97}}], "main_hops": [{"hop": 1, "between_forms": ["F", "one that isn't listed"], "atoms_that_move_A": [["Ni", 1.94]], "Ni_at_the_top": {"height_A": 0.7, "neighbours_A": {"Si": [2.13, 2.19, 2.31, 2.38, 2.56], "Ni": [2.42, 2.46], "Cu": [2.45]}, "next_atom_beyond_those_A": 3.05, "Voronoi_volume_A3": 11.6, "Bader_charge_e": -0.63}, "top_over_the_lowest_form_eV": {"r²SCAN": 2.17}}, {"hop": 2, "between_forms": ["one that isn't listed", "one that isn't listed"], "atoms_that_move_A": [["Ni", 2.03]], "Ni_at_the_top": {"height_A": 2.29, "neighbours_A": {"Si": [2.16, 2.17, 2.22, 2.43], "Cu": [2.5], "Ni": [2.52]}, "next_atom_beyond_those_A": 2.94, "Voronoi_volume_A3": 13.1, "Bader_charge_e": -0.57}, "top_over_the_lowest_form_eV": {"r²SCAN": 2.18}}, {"hop": 3, "between_forms": ["D", "D"], "atoms_that_move_A": [["Cu", 4.13]], "Cu_at_the_top": {"height_A": 0.82, "neighbours_A": {"Si": [2.17, 2.18, 2.29, 2.33], "Ni": [2.3, 2.4, 2.46, 2.55]}, "next_atom_beyond_those_A": 2.84, "Voronoi_volume_A3": 12.0, "Bader_charge_e": -0.4}, "top_over_its_two_ends_eV": {"r²SCAN": [2.06, 2.06]}, "top_over_the_lowest_form_eV": {"r²SCAN": 2.23}}, {"hop": 4, "between_forms": ["E", "F"], "atoms_that_move_A": [["Ni", 2.43]], "Ni_at_the_top": {"height_A": 1.61, "neighbours_A": {"Si": [2.17, 2.18, 2.18, 2.53], "Cu": [2.46], "Ni": [2.5, 2.63]}, "next_atom_beyond_those_A": 2.99, "Voronoi_volume_A3": 12.6, "Bader_charge_e": -0.57}, "top_over_its_two_ends_eV": {"r²SCAN": [2.05, 0.28]}, "top_over_the_lowest_form_eV": {"r²SCAN": 2.25}}], "lowest_route_along_[100]": {"hops_in_a_repeat": 20, "repeat_A": {"[100]": 5.11, "[01-1]": 6.5}, "highest_hop": 4, "migration_barrier_eV": {"r²SCAN": 2.25, "PBEsol": 2.41, "RPBE": 2.19}}, "lowest_route_along_[01-1]": {"hops_in_a_repeat": 20, "repeat_A": {"[100]": 5.11, "[01-1]": 6.5}, "highest_hop": 4, "migration_barrier_eV": {"r²SCAN": 2.25, "PBEsol": 2.41, "RPBE": 2.19}}}], "result": {"in the perfect crystal": {"migration_barrier_eV": {"r²SCAN": 2.49, "PBEsol": 2.52, "RPBE": 2.3}}, "along [100]": {"migration_barrier_eV": {"r²SCAN": 2.25, "PBEsol": 2.41, "RPBE": 2.19}}, "along [01-1]": {"migration_barrier_eV": {"r²SCAN": 2.25, "PBEsol": 2.41, "RPBE": 2.19}}, "segregation_energy_eV_negative_if_bound": {"r²SCAN": -0.5, "PBEsol": -0.49, "RPBE": -0.46}, "easiest_top_over_the_lowest_state_in_the_perfect_crystal_eV": {"r²SCAN": 1.75, "PBEsol": 1.92, "RPBE": 1.74}, "easiest_direction_less_the_perfect_crystal_eV": {"r²SCAN": -0.25, "PBEsol": -0.12, "RPBE": -0.11}, "agreement": "The methods agree on the sign. In r²SCAN, PBEsol and RPBE the migration barrier is lower along the boundary. They span 0.14 eV, or 56% of the largest.", "with_the_segregation_energy_counted": {"about": "That difference plus the segregation energy is the change in the activation energy of the flux that this defect carries, while it's dilute and in equilibrium with the perfect crystal. A strongly bound one soon fills its sites, and then gains less. Another defect may carry more.", "easiest_direction_less_the_perfect_crystal_eV": {"r²SCAN": -0.75, "PBEsol": -0.61, "RPBE": -0.56}, "agreement": "The methods agree on the sign. In r²SCAN, PBEsol and RPBE that flux has a lower activation energy along the boundary. They span 0.19 eV, or 25% of the largest."}, "log10_rates": {"about": "The common logarithm of (kT/h) exp(−E/kT), per second, with that migration barrier as E. The prefactor is assumed, and entropies and correlation are left out, so it may be off by a few powers of ten. It's for a defect that is already there.", "at_100_C": {"easiest direction": {"r²SCAN": -17.5, "PBEsol": -19.7, "RPBE": -16.7, "spread": 3.0}, "perfect crystal": {"r²SCAN": -20.7, "PBEsol": -21.1, "RPBE": -18.2, "spread": 2.9}}, "at_400_C": {"easiest direction": {"r²SCAN": -3.7, "PBEsol": -4.9, "RPBE": -3.2, "spread": 1.7}, "perfect crystal": {"r²SCAN": -5.5, "PBEsol": -5.7, "RPBE": -4.1, "spread": 1.6}}}}, "structures": {"of": "Cu in place of Ni, with one Ni vacancy, at the boundary, relaxed in r²SCAN", "cell_A": [[5.111, 6.4961, 0.0], [-5.111, 6.4961, 0.0], [0.0, 0.0, 28.746]], "boundary_at_z_A": 14.37, "symbols": "Si Si Si Si Si Si Si Si Si Si Si Si Si Si Si Si Ni Ni Ni Ni Ni Ni Ni Ni Si Si Si Si Si Si Si Si Si Si Si Si Si Si Si Si Si Si Si Si Si Si Si Si Si Si Si Si Si Si Si Si Si Si Si Si Si Si Si Si Si Si Si Si Si Si Si Si Si Si Si Si Si Si Si Si Si Si Si Si Si Si Si Si Ni Ni Ni Ni Ni Ni Ni Ni Ni Ni Ni Ni Ni Ni Ni Ni Ni Ni Ni Ni Ni Ni Ni Ni Ni Ni Ni Ni Ni Ni Ni Ni Ni Ni Ni Ni Ni Ni Ni Ni Ni Ni Ni Ni Ni Ni Ni Ni Ni Ni Ni Ni Ni Ni Ni Ni Ni Ni Ni Ni Ni Ni Ni Ni Ni Ni Ni Ni Ni Ni Cu", "lowest_form_A": [[4.71, 0.76, 0.95], [0.4, 4.01, 0.95], [2.26, 5.54, 1.96], [2.85, 2.29, 1.96], [4.82, 2.29, 26.79], [0.29, 5.54, 26.79], [2.96, 0.76, 27.8], [2.15, 4.01, 27.8], [4.71, 7.26, 0.95], [0.4, 10.51, 0.95], [2.26, 12.04, 1.96], [2.85, 8.79, 1.96], [4.82, 8.79, 26.79], [0.29, 12.04, 26.79], [2.96, 7.26, 27.8], [2.15, 10.51, 27.8], [1.28, 5.98, 0.0], [3.83, 2.73, 0.0], [3.83, 5.33, 0.0], [1.28, 2.09, 0.0], [1.28, 12.48, 0.0], [3.83, 9.23, 0.0], [3.83, 11.83, 0.0], [1.28, 8.58, 0.0], [0.34, 5.6, 3.84], [4.76, 2.35, 3.85], [2.92, 3.99, 4.8], [2.18, 0.75, 4.8], [4.73, 4.06, 6.72], [0.35, 0.81, 6.72], [2.92, 5.71, 7.66], [2.21, 2.46, 7.68], [4.74, 5.78, 9.68], [0.39, 2.53, 9.57], [2.23, 4.18, 10.54], [2.89, 0.88, 10.52], [0.28, 4.17, 12.4], [4.8, 0.95, 12.4], [2.2, 5.77, 13.38], [3.0, 2.55, 13.36], [0.41, 5.76, 15.3], [4.71, 2.49, 15.32], [2.91, 0.96, 16.39], [2.26, 4.2, 16.34], [4.78, 0.9, 18.22], [0.36, 4.14, 18.21], [2.19, 2.5, 19.16], [2.93, 5.74, 19.16], [0.36, 2.44, 21.07], [4.76, 5.69, 21.07], [2.19, 0.8, 22.04], [2.92, 4.05, 22.04], [0.37, 0.74, 23.95], [4.74, 3.99, 23.95], [2.9, 2.34, 24.9], [2.21, 5.59, 24.9], [0.34, 12.09, 3.84], [4.76, 8.84, 3.85], [2.92, 10.49, 4.79], [2.18, 7.25, 4.79], [4.74, 10.56, 6.7], [0.36, 7.3, 6.7], [2.91, 12.19, 7.68], [2.19, 8.94, 7.68], [4.73, 12.24, 9.57], [0.38, 9.01, 9.6], [2.19, 10.63, 10.52], [2.87, 7.33, 10.55], [0.09, 10.79, 12.38], [4.7, 7.31, 12.23], [2.17, 12.19, 13.41], [2.97, 9.0, 13.39], [0.38, 12.21, 15.29], [4.68, 9.01, 15.33], [2.86, 7.43, 16.3], [2.27, 10.68, 16.28], [4.77, 7.39, 18.2], [0.37, 10.65, 18.21], [2.19, 8.99, 19.16], [2.92, 12.24, 19.15], [0.37, 8.93, 21.07], [4.75, 12.18, 21.07], [2.2, 7.3, 22.04], [2.92, 10.55, 22.04], [0.37, 7.24, 23.95], [4.74, 10.48, 23.95], [2.9, 8.84, 24.9], [2.21, 12.09, 24.9], [1.22, 0.97, 2.69], [3.89, 4.21, 2.69], [3.79, 0.42, 3.07], [1.32, 3.67, 3.08], [3.87, 5.94, 5.58], [1.24, 2.7, 5.61], [3.79, 2.11, 5.93], [1.31, 5.36, 5.92], [1.24, 4.39, 8.43], [3.88, 1.15, 8.46], [1.3, 0.55, 8.79], [3.8, 3.86, 8.84], [1.21, 6.04, 11.32], [3.86, 2.8, 11.26], [1.31, 2.25, 11.68], [3.82, 0.55, 14.37], [1.29, 3.76, 14.36], [3.81, 4.43, 14.42], [3.9, 5.51, 17.07], [1.23, 2.28, 17.06], [1.32, 6.07, 17.43], [3.81, 2.84, 17.45], [1.25, 0.55, 19.95], [3.88, 3.8, 19.96], [1.32, 4.38, 20.3], [3.8, 1.13, 20.3], [3.88, 2.1, 22.82], [1.24, 5.35, 22.82], [3.8, 5.94, 23.15], [1.32, 2.69, 23.15], [3.87, 0.42, 25.68], [1.24, 3.66, 25.67], [1.34, 0.96, 26.06], [3.78, 4.21, 26.06], [1.22, 7.46, 2.69], [3.89, 10.71, 2.68], [3.79, 6.91, 3.07], [1.32, 10.16, 3.07], [3.86, 12.44, 5.59], [1.24, 9.2, 5.6], [3.79, 8.61, 5.93], [1.31, 11.86, 5.93], [1.23, 10.88, 8.43], [3.86, 7.65, 8.46], [1.31, 7.05, 8.78], [3.79, 10.3, 8.78], [1.25, 12.55, 11.32], [3.86, 9.31, 11.26], [3.77, 12.01, 11.67], [1.31, 8.82, 11.73], [3.85, 7.05, 14.3], [1.25, 10.25, 14.3], [1.28, 7.67, 14.36], [3.85, 10.92, 14.36], [3.9, 12.0, 17.06], [1.24, 8.77, 17.05], [1.32, 12.57, 17.4], [3.8, 9.32, 17.44], [1.25, 7.04, 19.96], [3.87, 10.3, 19.95], [1.32, 10.88, 20.3], [3.8, 7.63, 20.29], [3.88, 8.6, 22.82], [1.24, 11.85, 22.82], [3.8, 12.43, 23.15], [1.32, 9.19, 23.16], [3.87, 6.91, 25.68], [1.24, 10.16, 25.68], [1.34, 7.46, 26.06], [3.78, 10.71, 26.06], [1.29, 1.2, 14.35]], "top_of_the_easiest_route_A": [[4.71, 0.76, 0.95], [0.4, 4.01, 0.95], [2.26, 5.54, 1.96], [2.85, 2.29, 1.96], [4.82, 2.29, 26.79], [0.29, 5.54, 26.79], [2.96, 0.76, 27.8], [2.15, 4.01, 27.8], [4.71, 7.26, 0.95], [0.4, 10.51, 0.95], [2.26, 12.04, 1.96], [2.85, 8.79, 1.96], [4.82, 8.79, 26.79], [0.29, 12.04, 26.79], [2.96, 7.26, 27.8], [2.15, 10.51, 27.8], [1.28, 5.98, 0.0], [3.83, 2.73, 0.0], [3.83, 5.33, 0.0], [1.28, 2.09, 0.0], [1.28, 12.48, 0.0], [3.83, 9.23, 0.0], [3.83, 11.83, 0.0], [1.28, 8.58, 0.0], [0.34, 5.59, 3.84], [4.76, 2.34, 3.84], [2.91, 3.99, 4.79], [2.17, 0.74, 4.79], [4.72, 4.05, 6.7], [0.35, 0.8, 6.71], [2.89, 5.68, 7.67], [2.18, 2.44, 7.67], [4.73, 5.74, 9.58], [0.33, 2.5, 9.54], [2.17, 4.12, 10.52], [2.92, 0.89, 10.56], [0.26, 4.14, 12.43], [4.78, 0.88, 12.64], [2.1, 5.65, 13.38], [2.87, 2.19, 13.42], [0.39, 5.71, 15.32], [4.68, 2.33, 15.16], [3.1, 1.02, 16.29], [2.35, 4.17, 16.3], [4.8, 0.85, 18.24], [0.39, 4.05, 18.21], [2.2, 2.43, 19.12], [2.9, 5.75, 19.31], [0.4, 2.4, 21.1], [4.78, 5.69, 21.07], [2.23, 0.82, 22.09], [2.95, 4.06, 22.02], [0.37, 0.75, 23.95], [4.76, 4.0, 23.96], [2.92, 2.35, 24.91], [2.21, 5.59, 24.9], [0.34, 12.09, 3.84], [4.76, 8.84, 3.84], [2.91, 10.48, 4.79], [2.17, 7.23, 4.79], [4.72, 10.54, 6.7], [0.34, 7.29, 6.7], [2.89, 12.17, 7.67], [2.15, 8.92, 7.67], [4.69, 12.22, 9.59], [0.29, 8.98, 9.6], [2.17, 10.63, 10.52], [2.84, 7.35, 10.51], [0.37, 10.7, 12.38], [4.71, 7.43, 12.29], [2.2, 12.2, 13.5], [2.88, 9.0, 13.35], [-0.29, 11.98, 15.36], [4.64, 8.94, 15.36], [2.94, 7.22, 16.35], [2.61, 10.33, 16.29], [5.1, 7.14, 18.17], [0.5, 10.62, 18.1], [2.19, 8.95, 19.15], [2.93, 12.21, 19.13], [0.37, 8.95, 21.07], [4.74, 12.15, 21.07], [2.23, 7.31, 22.04], [2.92, 10.55, 22.03], [0.38, 7.24, 23.96], [4.76, 10.5, 23.96], [2.91, 8.84, 24.9], [2.22, 12.09, 24.9], [1.21, 0.96, 2.68], [3.89, 4.21, 2.69], [3.79, 0.42, 3.07], [1.31, 3.66, 3.07], [3.85, 5.94, 5.59], [1.23, 2.68, 5.59], [3.77, 2.1, 5.92], [1.3, 5.35, 5.92], [1.21, 4.38, 8.44], [3.84, 1.12, 8.44], [1.3, 0.55, 8.8], [3.77, 3.8, 8.79], [1.16, 6.04, 11.3], [3.83, 2.84, 11.39], [3.73, 5.48, 11.64], [1.29, 2.23, 11.62], [1.28, 3.67, 14.41], [3.77, 4.2, 13.91], [3.9, 5.35, 17.39], [1.28, 2.23, 16.94], [1.34, 6.0, 17.46], [3.84, 2.79, 17.49], [1.3, 0.52, 20.04], [3.89, 3.79, 19.93], [1.32, 4.33, 20.32], [3.82, 1.12, 20.3], [3.9, 2.12, 22.83], [1.26, 5.36, 22.81], [3.81, 5.93, 23.16], [1.34, 2.71, 23.17], [3.88, 0.41, 25.68], [1.25, 3.66, 25.68], [1.34, 0.96, 26.06], [3.78, 4.22, 26.06], [1.21, 7.46, 2.68], [3.89, 10.71, 2.69], [3.79, 6.91, 3.07], [1.31, 10.16, 3.07], [3.85, 12.43, 5.59], [1.22, 9.18, 5.59], [3.77, 8.59, 5.92], [1.3, 11.84, 5.93], [1.2, 10.87, 8.44], [3.84, 7.62, 8.44], [1.27, 7.04, 8.79], [3.76, 10.28, 8.77], [1.24, 12.56, 11.33], [3.83, 9.32, 11.25], [3.75, 12.0, 11.73], [1.27, 8.71, 11.65], [3.74, 7.06, 14.24], [1.22, 10.24, 14.47], [1.28, 7.58, 14.34], [3.84, 10.86, 14.33], [3.97, 11.99, 17.09], [1.27, 8.66, 17.01], [1.76, 12.32, 15.98], [3.91, 9.05, 17.57], [1.23, 7.03, 20.0], [3.9, 10.24, 19.98], [1.35, 10.87, 20.23], [3.84, 7.66, 20.24], [3.89, 8.62, 22.81], [1.25, 11.85, 22.82], [3.81, 12.43, 23.16], [1.33, 9.19, 23.16], [3.88, 6.91, 25.68], [1.25, 10.16, 25.68], [1.34, 7.46, 26.06], [3.78, 10.71, 26.06], [1.11, 1.07, 14.37]]}, "run_times": ["search for forms and paths on the learned potential PET-MAD (159 atoms): 5,417 s on 16 vCPUs (Intel Xeon).", "r²SCAN relaxations of forms, paths and saddles in the DFT code, 12 runs (159 atoms): 20 to 145 s each on one H100.", "force constants on the learned potential PET-MAD, from which DFT's optimiser starts, 9 runs (159 atoms): 42 to 206 s each on 8 vCPUs (AMD EPYC, Intel Xeon).", "search for forms and paths on the learned potential PET-MAD, 9 runs (95 to 159 atoms): 2 to 792 s each on 8 vCPUs (AMD EPYC, Intel Xeon).", "r²SCAN single point, with a search for lower electronic states, in the DFT code, 10 runs (159 atoms): 44 to 49 s each on one H100.", "PBEsol stresses of the perfect crystal, for its lattice, in the DFT code (8 atoms): 54 s on 16 vCPUs (AMD EPYC).", "PBEsol single point, with a search for lower electronic states, in the DFT code, 4 runs (159 atoms): 22 to 25 s each on one H100.", "RPBE stresses of the perfect crystal, for its lattice, in the DFT code (8 atoms): 49 s on 16 vCPUs (AMD EPYC).", "RPBE single point, with a search for lower electronic states, in the DFT code, 5 runs (159 to 160 atoms): 20 to 31 s each on one H100.", "r²SCAN single point, with a search for lower electronic states, in the DFT code (160 atoms): 42 s on one H200.", "PBEsol single point, with a search for lower electronic states, in the DFT code (160 atoms): 29 s on one H200.", "r²SCAN relaxations of forms, paths and saddles in the DFT code, 12 runs (95 atoms): 117 to 1,277 s each on 8 vCPUs (AMD EPYC, AMD EPYC 9755, Intel Xeon, Intel Xeon 6975P-C).", "r²SCAN single point, with a search for lower electronic states, in the DFT code, 6 runs (95 to 96 atoms): 413 to 687 s each on 8 vCPUs (AMD EPYC, AMD EPYC 9755, Intel Xeon 6975P-C).", "PBEsol single point, with a search for lower electronic states, in the DFT code, 4 runs (95 to 96 atoms): 160 to 278 s each on 8 vCPUs (AMD EPYC).", "RPBE single point, with a search for lower electronic states, in the DFT code, 4 runs (95 to 96 atoms): 156 to 347 s each on 8 vCPUs (AMD EPYC, Intel Xeon)."]}